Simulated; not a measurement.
{"formula": "Ba2HOAt", "space_group": "C2/m", "property": "band gap", "method": {"name": "HSE06, without phonons or spin–orbit coupling, but for the values that name the coupling", "program": "dft", "known_error": "We have no test against measurement on compounds of Po or At, and in our tests on 56 of Tl, Pb or Bi, HSE06 without spin–orbit coupling missed the measured gap by 0.5 eV on average, and was usually too wide."}, "notes": ["The change that spin–orbit coupling makes to the gap is from HSE06 made self-consistent with it.", "In our tests on 16 gaps under 4 eV, HSE06 with the coupling was 0.2 eV narrower than measured on average, and it can be 1 eV narrower in an ionic crystal.", "Coordinates of k are in the reciprocal axes of the conventional cell.", "The remaining notes are on the crystal's structure and ground state.", "Nearly all the compounds of At from which the hull is built are copies of like elements' compounds, so a missing competing phase is likelier than usual.", "Spin–orbit coupling, left out unless a result names it, is strong in At. In our r²SCAN tests it raised four astatides' formation energies by 0.2 eV per At atom, lowered KAtF₄'s by as much, and narrowed the astatides' gaps by up to 0.9 eV."], "structure": {"cell": {"a": 14.202, "b": 4.369, "c": 10.648, "beta": 118.87}, "sites": [["Ba", "4i", 0.0378, 0, 0.3017], ["Ba", "4i", 0.3514, 0, 0.9447], ["O", "4i", 0.4672, 0, 0.8248], ["H", "4i", 0.1511, 0, 0.9292], ["At", "4i", 0.3297, 0, 0.3625]], "relaxed_in": "r²SCAN+rVV10", "starting_structure": "a guess, made by putting other elements into another crystal's structure, with its cell estimated from like compounds, by learned potentials and a fit to DFT's volumes"}, "values": {"band_gap_eV": 4.12, "gap_type": "indirect", "valence_top_at": "zone-boundary point k = (0.5, 0.5, −0.5)", "conduction_bottom_at": "Γ", "least_direct_gap_eV": 4.23, "least_direct_gap_at": "zone-boundary point k = (0, 0, 0.5)", "band_gap_with_spin_orbit_eV": 3.65, "gap_type_with_spin_orbit": "indirect, but nearly direct", "least_direct_gap_with_spin_orbit_eV": 3.68}, "ground_state": {"method": "r²SCAN+rVV10", "program": "dft", "energy_above_hull_meV_per_atom": 0, "band_gap_eV": 3.26, "band_gap_with_spin_orbit_eV": 3.04, "magnetic_order": "none"}, "run_times": {"this_property": ["HSE06 single point with band energies, 2 runs (10 atoms, 24 k-points): 8 s (bands at 1 k-point) and 33 s (bands at 6 k-points) on 16 vCPUs.", "HSE06+SOC single point with band energies (10 atoms, 24 k-points, bands at 1 k-point): 13 min on 16 vCPUs (Intel Xeon).", "Together these used 3.5 vCPU-hours."]}}